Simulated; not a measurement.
{"material": "I4₁/amd NbBO₄(100) on Pm-3m KMgH₃(110)", "family": "junctions of semiconductors and insulators", "design": {"substrate": "KMgH3", "film": "NbBO4", "fit": 1}, "method": "One abrupt interface between two stoichiometric slabs in vacuum, at 0 K, with the film strained to the substrate. Indices are on the axes of each space group's standard setting. Each crystal was relaxed beforehand in r²SCAN+rVV10 in VASP. The learned potential PET-MAD ranked its faces and endings, and with D3 chose the arrangement, and but for magnetic metals and some other magnets set the film's thinning and inner displacements and each slab's far face, which DFT holds as they are. r²SCAN+rVV10 in our DFT code (PAW, 480 eV, dipole correction) relaxed up to 6 Å on each side of the interface, and the same atoms of each slab alone, for up to three pairs of endings. The values are those of the pair with the highest work of separation less the cost of its two cuts, which is the potential's less what the bare slabs gain in DFT. Band edges are those of the unstrained bulk crystals in HSE06, plus any spin–orbit shift from r²SCAN in VASP, lined up by the atoms' potentials in each slab's middle, and followed to the interface along any field there.", "check_against_measurements": {"summary": "The valence offsets were compared with published measurements on 103 pairs, whatever face was measured, and the conduction offsets on 40, many of them derived from measured gaps. They were 0.91 and 0.93 eV off (root mean square). Half of the valence offsets were within 0.38 eV, but 19 missed by over 1 eV, and the worst by 3.9 eV. Sorted afterwards, those with a face that is said to be made neutral by a partly filled plane, or with a warning of a field, did no better than predicting no change, and those with a gap of over 6 eV were about 1.2 eV off. The work and the dipole are unchecked. About a fifth of the library was added after this comparison: most of its magnets, ordered alloys and semimetals, every crystal of over 24 atoms, and those with Pr, Nd or a noble gas.", "properties": {"valence offset": {"bar": "missed, with a mean error in a change of 0.92 eV, against a bar of 0.35 and 1.76 for predicting no change", "least_change_taken_as_resolved": "0.95 eV"}, "conduction offset": {"bar": "missed, with a mean error in a change of 0.70 eV, against a bar of 0.35 and 1.42 for predicting no change", "least_change_taken_as_resolved": "0.95 eV"}}}, "warnings": ["Nothing tests how far the two crystals would react in time, or whether this interface could be grown. Other faces, endings or oxygen contents can give very different values."], "caution": "Some of these results are doubtful; see the notes after them.", "substrate": {"formula": "KMgH3", "space_group": "Pm-3m", "lattice_lengths_A": [3.974, 3.974, 3.974], "face": "(110)", "cells_in_the_ending": 1, "outer_planes_before_relaxing": "H, KMgH at 1.4 Å, H₂ at 2.8 Å (the cut goes through a plane of H₂, and leaves it partly filled, with H)", "on_the_relaxed_bare_face": "each element's outermost atom lies at a depth of 0.0 Å for H, 1.0 Å for K and 1.3 Å for Mg", "hse06_gap_eV": 3.62, "r2scan_rvv10_gap_without_spin_orbit_coupling_eV": 3.22, "spin_orbit_coupling_included": false, "bare_ionisation_energy_eV": 6.0, "bare_electron_affinity_eV": 2.38}, "film": {"formula": "NbBO4", "space_group": "I4_1/amd", "lattice_lengths_A": [6.216, 6.216, 5.482], "face": "(100)", "cells_in_the_ending": 1, "outer_planes_before_relaxing": "O₂, Nb₂B₂O₄ at 1.1 Å, O₂ at 2.2 Å", "on_the_relaxed_bare_face": "each element's outermost atom lies at a depth of 0.0 Å for O, 0.9 Å for B and 1.1 Å for Nb", "note": "The lattice lengths are the unstrained crystal's, and the bare levels the strained film's.", "hse06_gap_eV": 4.3, "r2scan_rvv10_gap_without_spin_orbit_coupling_eV": 3.18, "spin_orbit_coupling_included": true, "bare_ionisation_energy_eV": 8.89, "bare_electron_affinity_eV": 4.59}, "fit": "2 cells of NbBO₄(100) on 3 of KMgH₃(110), with [001] along [1-10], in 67.0 Å² and 249 atoms; the film is strained by +2.5% and −4.1% in the plane and −0.4% along its normal", "values": {"valence_offset_eV": -1.81, "conduction_offset_eV": -1.13, "work_of_separation_J_per_m2": 1.98, "shortest_distance_across_A": 1.8, "interface_dipole_eV": 1.08, "alignment": "staggered (type II), with the lower conduction edge in NbBO₄ and the higher valence edge in KMgH₃"}, "standard_errors": {}, "definitions": {"valence_offset_eV": "The film's valence edge less the substrate's.", "conduction_offset_eV": "The film's conduction edge less the substrate's.", "work_of_separation_J_per_m2": "The energy to part the interface into two relaxed slabs, with the film still strained.", "shortest_distance_across_A": "The shortest distance between an atom of the substrate and one of the film.", "interface_dipole_eV": "How far joining raises the film's levels against the substrate's, from where a common vacuum level puts them."}, "search": ["the learned potential PET-MAD, with D3's dispersion, relaxed 32 placings, and has a work of separation of 2.16 J/m² for this one", "KMgH₃ ends, before relaxing and in one cell of its face, in H, KMgH at 1.4 Å, H₂ at 2.8 Å (the cut goes through a plane of H₂, and leaves it partly filled, with H)", "NbBO₄ ends, before relaxing and in one cell of its face, in O₂, Nb₂B₂O₄ at 1.1 Å, O₂ at 2.2 Å"], "other_endings": [], "bonding": "shortest distance across 1.80 Å (Nb–H, the film's atom first); contacts within 1.17 times their covalent radii and 0.7 Å of both atoms' shortest: Nb–H 6.0 per nm² at 1.80–1.87 Å, O–Mg 6.0 per nm² at 2.03–2.14 Å, O–K 6.0 per nm² at 2.57–2.82 Å, B–K 3.0 per nm² at 3.05–3.28 Å", "structure": {"cell_A": [[0.0, 5.619, 0.0], [-11.921, 0.0, 0.0], [0.0, 0.0, 51.2]], "symbols": "H K Mg H H H K Mg H H H K Mg H H H K Mg H H H K Mg H H H K Mg H H H K Mg H H H K Mg H H H K Mg H H H K Mg H H H K Mg H H H K Mg H H H K Mg H H H K Mg H H H K Mg H H H K Mg H H H K Mg H H H K Mg H H H K Mg H H H K Mg H H H K Mg H H O O Nb Nb B B O O O O O O O O Nb Nb B B O O O O O O O O Nb Nb B B O O O O O O O O Nb Nb B B O O O O O O O O Nb Nb B B O O O O O O O O Nb Nb B B O O O O O O O O Nb Nb B B O O O O O O O O Nb Nb B B O O O O O O O O Nb Nb B B O O O O O O O O Nb Nb B B O O O O O O O O Nb Nb B B O O O O O O O O Nb Nb B B O O O O O O", "substrate_atoms": 105, "positions_from_the_learned_potential_A": [[-5.96, 4.11, 6.83], [-7.95, 5.52, 7.86], [-5.96, 2.91, 8.19], [-7.95, 2.63, 8.18], [-5.96, 1.32, 9.37], [-5.96, 4.16, 9.61], [-7.95, 2.78, 10.91], [-5.96, 5.61, 10.87], [-7.95, 0.01, 10.89], [-5.96, 4.21, 12.29], [-5.96, 1.4, 12.29], [-7.95, 0.0, 13.69], [-5.96, 2.81, 13.69], [-7.95, 2.81, 13.69], [-5.96, 1.4, 15.1], [-5.96, 4.21, 15.1], [-7.95, 2.81, 16.5], [-5.96, 0.0, 16.5], [-7.95, 0.0, 16.5], [-5.96, 4.21, 17.91], [-5.96, 1.4, 17.91], [-7.95, 0.0, 19.31], [-5.96, 2.81, 19.31], [-7.95, 2.81, 19.31], [-5.96, 1.41, 20.72], [-5.98, 4.21, 20.7], [-7.98, 2.83, 22.18], [-5.97, 5.6, 22.13], [-7.92, 0.05, 22.11], [-6.02, 4.14, 23.56], [-5.99, 1.41, 23.61], [-7.85, 0.02, 24.87], [-5.56, 2.67, 25.08], [-8.78, 3.86, 26.07], [-5.6, 4.43, 26.04], [-1.99, 4.11, 6.83], [-3.98, 5.52, 7.86], [-1.99, 2.91, 8.19], [-3.98, 2.63, 8.18], [-1.99, 1.32, 9.37], [-1.99, 4.16, 9.61], [-3.98, 2.78, 10.91], [-1.99, 5.61, 10.87], [-3.98, 0.01, 10.89], [-1.99, 4.21, 12.29], [-1.99, 1.4, 12.29], [-3.97, 0.0, 13.69], [-1.99, 2.81, 13.69], [-3.97, 2.81, 13.69], [-1.99, 1.4, 15.1], [-1.99, 4.21, 15.1], [-3.97, 2.81, 16.5], [-1.99, 0.0, 16.5], [-3.97, 0.0, 16.5], [-1.99, 4.21, 17.91], [-1.99, 1.4, 17.91], [-3.97, 0.0, 19.31], [-1.99, 2.81, 19.31], [-3.97, 2.81, 19.31], [-2.01, 1.4, 20.66], [-2.0, 4.23, 20.64], [-3.98, 2.81, 22.05], [-2.0, 5.6, 22.03], [-4.01, 5.61, 22.07], [-2.0, 4.19, 23.37], [-2.03, 1.35, 23.41], [-3.84, 0.01, 24.82], [-2.0, 2.67, 24.85], [-3.86, 2.82, 24.54], [-2.3, 4.06, 26.06], [-9.94, 4.11, 6.83], [-0.0, 5.52, 7.86], [-9.93, 2.91, 8.19], [-0.0, 2.63, 8.18], [-9.94, 1.32, 9.37], [-9.94, 4.16, 9.61], [-0.0, 2.78, 10.91], [-9.93, 5.61, 10.87], [-0.0, 0.01, 10.89], [-9.93, 4.21, 12.29], [-9.93, 1.4, 12.29], [0.0, 0.0, 13.69], [-9.93, 2.81, 13.69], [0.0, 2.81, 13.69], [-9.93, 1.4, 15.1], [-9.93, 4.21, 15.1], [0.0, 2.81, 16.5], [-9.93, 0.0, 16.5], [0.0, 0.0, 16.5], [-9.93, 4.21, 17.91], [-9.93, 1.4, 17.91], [0.0, 0.0, 19.31], [-9.93, 2.81, 19.31], [0.0, 2.81, 19.31], [-9.91, 1.43, 20.75], [-9.91, 4.24, 20.68], [-11.85, 2.83, 22.15], [-9.91, 5.62, 22.16], [-11.92, 0.04, 22.02], [-9.9, 4.28, 23.49], [-9.88, 1.42, 23.77], [-0.18, 5.59, 24.61], [-10.25, 2.47, 25.55], [-0.13, 2.77, 24.67], [-11.12, 4.38, 26.22], [-2.48, 3.85, 44.37], [-5.46, 4.64, 44.37], [-5.46, 0.64, 43.24], [-2.48, 2.23, 43.24], [-2.48, 4.9, 43.42], [-5.46, 3.59, 43.42], [-3.53, 0.33, 43.43], [-4.41, 2.54, 43.43], [-1.43, 0.33, 43.44], [-0.55, 2.54, 43.44], [-5.46, 4.47, 42.14], [-2.48, 4.02, 42.14], [-5.47, 1.14, 41.3], [-2.48, 1.72, 41.3], [-2.48, 3.55, 40.19], [-5.46, 4.93, 40.19], [-5.46, 2.11, 40.18], [-2.48, 0.76, 40.18], [-0.58, 3.09, 40.18], [-1.4, 5.39, 40.18], [-4.38, 3.09, 40.18], [-3.56, 5.4, 40.18], [-2.47, 1.71, 39.07], [-5.47, 1.16, 39.07], [-2.5, 3.97, 38.2], [-5.44, 4.51, 38.2], [-5.46, 0.73, 37.09], [-2.48, 2.13, 37.09], [-2.48, 4.92, 37.09], [-5.46, 3.57, 37.09], [-3.55, 0.29, 37.09], [-4.39, 2.58, 37.09], [-1.39, 0.28, 37.09], [-0.59, 2.58, 37.09], [-5.45, 4.51, 35.97], [-2.49, 3.97, 35.97], [-5.48, 1.16, 35.11], [-2.46, 1.7, 35.11], [-2.48, 3.54, 33.99], [-5.46, 4.94, 33.99], [-5.46, 2.11, 33.99], [-2.48, 0.76, 33.99], [-0.57, 3.1, 33.99], [-1.41, 5.38, 33.99], [-4.37, 3.09, 33.99], [-3.57, 5.39, 34.0], [-2.47, 1.71, 32.88], [-5.47, 1.16, 32.88], [-2.5, 3.97, 32.01], [-5.44, 4.51, 32.01], [-5.46, 0.74, 30.9], [-2.48, 2.13, 30.88], [-2.49, 4.92, 30.9], [-5.46, 3.57, 30.9], [-3.57, 0.3, 30.89], [-4.38, 2.58, 30.88], [-1.41, 0.29, 30.9], [-0.59, 2.58, 30.92], [-5.46, 4.52, 29.77], [-2.49, 3.99, 29.77], [-5.46, 1.17, 28.86], [-2.5, 1.69, 28.86], [-2.47, 3.52, 27.8], [-5.47, 4.99, 27.81], [-5.46, 2.11, 27.73], [-2.45, 0.8, 27.68], [-0.57, 3.12, 27.81], [-1.39, 5.4, 27.73], [-4.38, 3.13, 27.74], [-3.57, 5.41, 27.61], [-2.42, 1.72, 26.58], [-11.35, 1.21, 26.72], [-8.44, 3.85, 44.37], [-11.42, 4.64, 44.37], [-11.42, 0.64, 43.24], [-8.44, 2.23, 43.24], [-8.44, 4.9, 43.42], [-11.42, 3.59, 43.42], [-9.49, 0.33, 43.43], [-10.37, 2.54, 43.43], [-7.39, 0.33, 43.44], [-6.51, 2.54, 43.44], [-11.42, 4.47, 42.14], [-8.44, 4.02, 42.14], [-11.43, 1.14, 41.3], [-8.44, 1.72, 41.3], [-8.44, 3.55, 40.19], [-11.42, 4.93, 40.19], [-11.42, 2.11, 40.18], [-8.44, 0.76, 40.18], [-6.54, 3.09, 40.18], [-7.36, 5.39, 40.18], [-10.34, 3.09, 40.18], [-9.52, 5.4, 40.18], [-8.43, 1.71, 39.07], [-11.43, 1.16, 39.07], [-8.46, 3.97, 38.2], [-11.4, 4.51, 38.2], [-11.42, 0.73, 37.09], [-8.44, 2.13, 37.09], [-8.44, 4.92, 37.09], [-11.42, 3.57, 37.09], [-9.51, 0.29, 37.09], [-10.35, 2.58, 37.09], [-7.35, 0.28, 37.09], [-6.55, 2.58, 37.09], [-11.41, 4.51, 35.97], [-8.45, 3.97, 35.97], [-11.44, 1.16, 35.11], [-8.42, 1.7, 35.11], [-8.44, 3.54, 33.99], [-11.42, 4.94, 33.99], [-11.42, 2.11, 33.99], [-8.44, 0.76, 33.99], [-6.53, 3.1, 33.99], [-7.37, 5.38, 33.99], [-10.34, 3.09, 33.99], [-9.53, 5.39, 34.0], [-8.43, 1.71, 32.88], [-11.43, 1.16, 32.88], [-8.46, 3.97, 32.01], [-11.4, 4.51, 32.01], [-11.42, 0.73, 30.92], [-8.44, 2.13, 30.9], [-8.44, 4.92, 30.91], [-11.42, 3.56, 30.92], [-9.51, 0.29, 30.89], [-10.34, 2.57, 30.9], [-7.35, 0.29, 30.91], [-6.53, 2.58, 30.89], [-11.43, 4.5, 29.82], [-8.42, 3.98, 29.8], [-11.47, 1.17, 28.97], [-8.38, 1.68, 28.92], [-8.45, 3.49, 27.84], [-11.41, 4.99, 27.88], [-11.44, 2.09, 27.85], [-8.47, 0.78, 27.75], [-6.54, 3.12, 27.77], [-7.37, 5.39, 27.62], [-10.35, 3.08, 27.91], [-9.51, 5.38, 27.87], [-8.57, 1.71, 26.66], [-5.5, 1.29, 26.56]], "relaxed_positions_A": [[-5.96, 4.11, 6.83], [-7.95, 5.52, 7.86], [-5.96, 2.91, 8.19], [-7.95, 2.63, 8.18], [-5.96, 1.32, 9.37], [-5.96, 4.16, 9.61], [-7.95, 2.78, 10.91], [-5.96, 5.61, 10.87], [-7.95, 0.01, 10.89], [-5.96, 4.21, 12.29], [-5.96, 1.4, 12.29], [-7.95, 0.0, 13.69], [-5.96, 2.81, 13.69], [-7.95, 2.81, 13.69], [-5.96, 1.4, 15.1], [-5.96, 4.21, 15.1], [-7.95, 2.81, 16.5], [-5.96, 0.0, 16.5], [-7.95, 0.0, 16.5], [-5.96, 4.21, 17.91], [-5.96, 1.4, 17.91], [-7.95, 0.0, 19.31], [-5.96, 2.81, 19.31], [-7.95, 2.81, 19.31], [-5.96, 1.41, 20.74], [-5.97, 4.21, 20.73], [-7.98, 2.82, 22.18], [-5.97, 5.6, 22.13], [-7.92, 0.04, 22.14], [-6.04, 4.12, 23.62], [-6.0, 1.39, 23.64], [-7.82, 0.02, 24.9], [-5.56, 2.67, 25.09], [-8.76, 3.85, 26.09], [-5.59, 4.45, 26.06], [-1.99, 4.11, 6.83], [-3.98, 5.52, 7.86], [-1.99, 2.91, 8.19], [-3.98, 2.63, 8.18], [-1.99, 1.32, 9.37], [-1.99, 4.16, 9.61], [-3.98, 2.78, 10.91], [-1.99, 5.61, 10.87], [-3.98, 0.01, 10.89], [-1.99, 4.21, 12.29], [-1.99, 1.4, 12.29], [-3.97, 0.0, 13.69], [-1.99, 2.81, 13.69], [-3.97, 2.81, 13.69], [-1.99, 1.4, 15.1], [-1.99, 4.21, 15.1], [-3.97, 2.81, 16.5], [-1.99, 0.0, 16.5], [-3.97, 0.0, 16.5], [-1.99, 4.21, 17.91], [-1.99, 1.4, 17.91], [-3.97, 0.0, 19.31], [-1.99, 2.81, 19.31], [-3.97, 2.81, 19.31], [-2.01, 1.4, 20.68], [-2.0, 4.22, 20.66], [-3.98, 2.8, 22.06], [-2.0, 5.6, 22.03], [-4.01, 5.6, 22.1], [-2.0, 4.18, 23.4], [-2.02, 1.34, 23.44], [-3.83, 0.01, 24.84], [-1.99, 2.66, 24.86], [-3.85, 2.83, 24.56], [-2.29, 4.06, 26.08], [-9.94, 4.11, 6.83], [-0.0, 5.52, 7.86], [-9.93, 2.91, 8.19], [-0.0, 2.63, 8.18], [-9.94, 1.32, 9.37], [-9.94, 4.16, 9.61], [-0.0, 2.78, 10.91], [-9.93, 5.61, 10.87], [-0.0, 0.01, 10.89], [-9.93, 4.21, 12.29], [-9.93, 1.4, 12.29], [0.0, 0.0, 13.69], [-9.93, 2.81, 13.69], [0.0, 2.81, 13.69], [-9.93, 1.4, 15.1], [-9.93, 4.21, 15.1], [0.0, 2.81, 16.5], [-9.93, 0.0, 16.5], [0.0, 0.0, 16.5], [-9.93, 4.21, 17.91], [-9.93, 1.4, 17.91], [0.0, 0.0, 19.31], [-9.93, 2.81, 19.31], [0.0, 2.81, 19.31], [-9.91, 1.43, 20.78], [-9.91, 4.23, 20.7], [-11.85, 2.83, 22.16], [-9.9, 5.61, 22.17], [-11.91, 0.04, 22.04], [-9.88, 4.28, 23.53], [-9.85, 1.43, 23.82], [-0.19, 5.59, 24.63], [-10.24, 2.42, 25.55], [-0.1, 2.79, 24.72], [-11.15, 4.4, 26.24], [-2.49, 3.86, 44.41], [-5.47, 4.64, 44.41], [-5.47, 0.64, 43.29], [-2.49, 2.23, 43.29], [-2.49, 4.9, 43.47], [-5.47, 3.59, 43.46], [-3.54, 0.34, 43.48], [-4.41, 2.54, 43.48], [-1.43, 0.34, 43.48], [-0.56, 2.54, 43.48], [-5.47, 4.47, 42.19], [-2.49, 4.02, 42.19], [-5.47, 1.15, 41.35], [-2.48, 1.73, 41.35], [-2.49, 3.56, 40.23], [-5.47, 4.94, 40.23], [-5.47, 2.11, 40.22], [-2.48, 0.77, 40.22], [-0.59, 3.1, 40.22], [-1.41, 5.4, 40.22], [-4.39, 3.09, 40.22], [-3.57, 5.41, 40.22], [-2.47, 1.71, 39.11], [-5.48, 1.17, 39.11], [-2.51, 3.98, 38.25], [-5.45, 4.52, 38.25], [-5.47, 0.74, 37.13], [-2.49, 2.14, 37.13], [-2.49, 4.92, 37.13], [-5.46, 3.57, 37.13], [-3.56, 0.3, 37.13], [-4.4, 2.58, 37.13], [-1.4, 0.29, 37.13], [-0.59, 2.59, 37.14], [-5.45, 4.52, 36.02], [-2.5, 3.98, 36.02], [-5.49, 1.17, 35.15], [-2.47, 1.71, 35.15], [-2.49, 3.55, 34.04], [-5.47, 4.95, 34.04], [-5.47, 2.11, 34.04], [-2.48, 0.76, 34.04], [-0.58, 3.11, 34.03], [-1.42, 5.39, 34.03], [-4.38, 3.1, 34.04], [-3.57, 5.4, 34.04], [-2.47, 1.71, 32.92], [-5.48, 1.17, 32.92], [-2.51, 3.98, 32.05], [-5.45, 4.52, 32.05], [-5.47, 0.75, 30.94], [-2.48, 2.13, 30.92], [-2.49, 4.92, 30.94], [-5.46, 3.58, 30.93], [-3.58, 0.3, 30.93], [-4.39, 2.59, 30.92], [-1.41, 0.29, 30.95], [-0.6, 2.59, 30.96], [-5.47, 4.52, 29.81], [-2.5, 3.99, 29.82], [-5.47, 1.18, 28.9], [-2.51, 1.69, 28.91], [-2.47, 3.52, 27.84], [-5.48, 5.01, 27.84], [-5.47, 2.11, 27.76], [-2.46, 0.81, 27.71], [-0.58, 3.12, 27.84], [-1.4, 5.41, 27.76], [-4.39, 3.14, 27.76], [-3.57, 5.41, 27.64], [-2.42, 1.73, 26.62], [-11.36, 1.21, 26.75], [-8.45, 3.86, 44.41], [-11.43, 4.64, 44.41], [-11.43, 0.64, 43.29], [-8.45, 2.23, 43.29], [-8.45, 4.9, 43.47], [-11.43, 3.59, 43.46], [-9.5, 0.34, 43.48], [-10.37, 2.54, 43.48], [-7.39, 0.34, 43.48], [-6.52, 2.54, 43.48], [-11.43, 4.47, 42.19], [-8.45, 4.02, 42.19], [-11.43, 1.15, 41.35], [-8.44, 1.73, 41.35], [-8.45, 3.56, 40.23], [-11.43, 4.94, 40.23], [-11.43, 2.11, 40.22], [-8.44, 0.77, 40.22], [-6.55, 3.1, 40.22], [-7.37, 5.4, 40.22], [-10.35, 3.09, 40.22], [-9.53, 5.41, 40.22], [-8.43, 1.71, 39.11], [-11.44, 1.17, 39.11], [-8.47, 3.98, 38.25], [-11.41, 4.52, 38.25], [-11.43, 0.74, 37.13], [-8.45, 2.14, 37.13], [-8.45, 4.92, 37.13], [-11.43, 3.57, 37.13], [-9.52, 0.3, 37.13], [-10.36, 2.58, 37.13], [-7.36, 0.29, 37.13], [-6.55, 2.59, 37.14], [-11.41, 4.52, 36.02], [-8.46, 3.98, 36.02], [-11.45, 1.17, 35.15], [-8.43, 1.71, 35.15], [-8.45, 3.55, 34.04], [-11.43, 4.95, 34.04], [-11.43, 2.11, 34.04], [-8.45, 0.76, 34.04], [-6.54, 3.11, 34.03], [-7.38, 5.39, 34.03], [-10.34, 3.1, 34.04], [-9.53, 5.4, 34.04], [-8.43, 1.71, 32.92], [-11.44, 1.17, 32.92], [-8.47, 3.98, 32.05], [-11.41, 4.52, 32.05], [-11.43, 0.73, 30.96], [-8.45, 2.14, 30.94], [-8.45, 4.92, 30.95], [-11.42, 3.57, 30.96], [-9.52, 0.3, 30.94], [-10.34, 2.58, 30.95], [-7.36, 0.29, 30.95], [-6.54, 2.59, 30.94], [-11.43, 4.51, 29.86], [-8.42, 3.98, 29.84], [-11.47, 1.19, 29.01], [-8.39, 1.68, 28.96], [-8.45, 3.5, 27.88], [-11.42, 5.0, 27.92], [-11.45, 2.1, 27.87], [-8.48, 0.78, 27.78], [-6.55, 3.12, 27.78], [-7.38, 5.39, 27.65], [-10.35, 3.09, 27.92], [-9.52, 5.38, 27.89], [-8.57, 1.71, 26.69], [-5.5, 1.29, 26.59]], "largest_force_eV_per_A": 0.068}, "notes_on_the_results": {"warnings": ["KMgH₃'s bare levels, and so the dipole, are those of its partly filled plane, and may be far from a real surface's. So may the line-up, where the crystals hardly bond.", "The joined cell has rearranged, moving an atom of H in KMgH₃ by 1.8 Å, and another search could end elsewhere.", "The crystals have begun to react or mix, and the values include that. These atoms have lost at least half of their shortest bonds to their own crystal, and are bonded to the other: 1 H of KMgH₃ (from Mg to Nb)."]}, "run_times": ["structure search with the learned potential PET-MAD and D3 (249 atoms): 1,386 s on 16 vCPUs (AMD EPYC).", "r²SCAN+rVV10 potentials and edges of a bulk crystal in our DFT code, 2 runs (5 to 12 atoms): 6 to 7 s each on 16 vCPUs (AMD EPYC).", "HSE06 band edges of a bulk crystal in our DFT code, 2 runs (5 to 12 atoms): 4 to 11 s each on 16 vCPUs (AMD EPYC, Intel Xeon).", "r²SCAN+rVV10 relaxation of a slab in our DFT code, 3 runs (105 to 249 atoms): 77 to 850 s each on 16 vCPUs (Intel Xeon).", "r²SCAN+rVV10 single point of a slab in our DFT code, 3 runs (105 to 249 atoms): 24 to 182 s each on 16 vCPUs (AMD EPYC, Intel Xeon)."]}